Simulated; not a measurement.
{"material": "P-3m1 SrZn₂As₂(10-11) on Fm-3m CaSe(100)", "family": "junctions of semiconductors and insulators", "design": {"substrate": "CaSe", "film": "SrZn2As2", "fit": 1}, "method": "One abrupt interface between two stoichiometric slabs in vacuum, at 0 K, with the film strained to the substrate. Indices are on the axes of each space group's standard setting. Each crystal was relaxed beforehand in r²SCAN+rVV10 in VASP. The learned potential PET-MAD ranked its faces and endings, and with D3 chose the arrangement, and but for magnetic metals and some other magnets set the film's thinning and inner displacements and each slab's far face, which DFT holds as they are. r²SCAN+rVV10 in our DFT code (PAW, 480 eV, dipole correction) relaxed up to 6 Å on each side of the interface, and the same atoms of each slab alone, for up to three pairs of endings. The values are those of the pair with the highest work of separation less the cost of its two cuts, which is the potential's less what the bare slabs gain in DFT. Band edges are those of the unstrained bulk crystals in HSE06, plus any spin–orbit shift from r²SCAN in VASP, lined up by the atoms' potentials in each slab's middle, and followed to the interface along any field there.", "check_against_measurements": {"summary": "The valence offsets were compared with published measurements on 103 pairs, whatever face was measured, and the conduction offsets on 40, many of them derived from measured gaps. They were 0.91 and 0.93 eV off (root mean square). Half of the valence offsets were within 0.38 eV, but 19 missed by over 1 eV, and the worst by 3.9 eV. Sorted afterwards, those with a face that is said to be made neutral by a partly filled plane, or with a warning of a field, did no better than predicting no change, and those with a gap of over 6 eV were about 1.2 eV off. The work and the dipole are unchecked. About a fifth of the library was added after this comparison: most of its magnets, ordered alloys and semimetals, every crystal of over 24 atoms, and those with Pr, Nd or a noble gas.", "properties": {"valence offset": {"bar": "missed, with a mean error in a change of 0.92 eV, against a bar of 0.35 and 1.76 for predicting no change", "least_change_taken_as_resolved": "0.95 eV"}, "conduction offset": {"bar": "missed, with a mean error in a change of 0.70 eV, against a bar of 0.35 and 1.42 for predicting no change", "least_change_taken_as_resolved": "0.95 eV"}}}, "known_limit": "Our DFT code often warns that a k-mesh, which is shifted off Γ, lacks the crystal's symmetry. For 107 bulk crystals with that warning, the HSE06 gaps were within 0.1 eV of VASP's. Its effect on the slabs is untested.", "warnings": ["Nothing tests how far the two crystals would react in time, or whether this interface could be grown. Other faces, endings or oxygen contents can give very different values."], "substrate": {"formula": "CaSe", "space_group": "Fm-3m", "lattice_lengths_A": [5.92, 5.92, 5.92], "face": "(100)", "cells_in_the_ending": 1, "outer_planes_before_relaxing": "CaSe, CaSe at 3.0 Å", "on_the_relaxed_bare_face": "each element's outermost atom lies at a depth of 0.0 Å for Se and 0.1 Å for Ca", "hse06_gap_eV": 2.85, "r2scan_rvv10_gap_without_spin_orbit_coupling_eV": 2.46, "spin_orbit_coupling_included": true, "bare_ionisation_energy_eV": 5.03, "bare_electron_affinity_eV": 2.18}, "film": {"formula": "SrZn2As2", "space_group": "P-3m1", "lattice_lengths_A": [4.202, 4.202, 7.247], "face": "(10-11)", "cells_in_the_ending": 1, "outer_planes_before_relaxing": "Zn, SrAs at 0.9 Å, As at 1.2 Å, Zn at 1.9 Å", "on_the_relaxed_bare_face": "each element's outermost atom lies at a depth of 0.0 Å for Zn, 0.1 Å for As and 0.3 Å for Sr", "note": "The lattice lengths are the unstrained crystal's, and the bare levels the strained film's.", "hse06_gap_eV": 1.09, "r2scan_rvv10_gap_without_spin_orbit_coupling_eV": 0.73, "spin_orbit_coupling_included": true, "bare_ionisation_energy_eV": 3.9, "bare_electron_affinity_eV": 2.81}, "fit": "2 cells of SrZn₂As₂(10-11) on 4 of CaSe(100), with [1-210] along [011], in 70.1 Å² and 126 atoms; the film is strained by +3.2% and −0.4% in the plane and −0.5% along its normal", "values": {"valence_offset_eV": 1.53, "conduction_offset_eV": -0.22, "work_of_separation_J_per_m2": 0.81, "shortest_distance_across_A": 2.63, "interface_dipole_eV": 0.41, "alignment": "straddling (type I), with the lower conduction edge in SrZn₂As₂ and the higher valence edge in SrZn₂As₂"}, "standard_errors": {}, "definitions": {"valence_offset_eV": "The film's valence edge less the substrate's.", "conduction_offset_eV": "The film's conduction edge less the substrate's.", "work_of_separation_J_per_m2": "The energy to part the interface into two relaxed slabs, with the film still strained.", "shortest_distance_across_A": "The shortest distance between an atom of the substrate and one of the film.", "interface_dipole_eV": "How far joining raises the film's levels against the substrate's, from where a common vacuum level puts them."}, "search": ["the learned potential PET-MAD, with D3's dispersion, relaxed 32 placings, and has a work of separation of 0.86 J/m² for this one", "CaSe ends, before relaxing and in one cell of its face, in CaSe, CaSe at 3.0 Å", "SrZn₂As₂ ends, before relaxing and in one cell of its face, in Zn, SrAs at 0.9 Å, As at 1.2 Å, Zn at 1.9 Å"], "other_endings": [], "bonding": "shortest distance across 2.63 Å (Zn–Se, the film's atom first); contacts within 1.17 times their covalent radii and 0.7 Å of both atoms' shortest: Zn–Se 2.9 per nm² at 2.63 Å, As–Ca 5.7 per nm² at 3.11–3.20 Å, Sr–Se 2.9 per nm² at 3.13–3.14 Å", "structure": {"cell_A": [[4.186, 0.0, 0.0], [0.0, 16.745, 0.0], [0.0, 0.0, 53.76]], "symbols": "Ca Se Ca Se Ca Se Ca Se Ca Se Ca Se Ca Se Ca Se Ca Se Ca Se Ca Se Ca Se Ca Se Ca Se Ca Se Ca Se Ca Se Ca Se Ca Se Ca Se Ca Se Ca Se Ca Se Ca Se Ca Se Ca Se Ca Se Ca Se Zn As Sr As Zn Zn As Sr As Zn Zn As Sr As Zn Zn As Sr As Zn Zn As Sr As Zn Zn As Sr As Zn Zn As Sr As Zn Zn As Sr As Zn Zn As Sr As Zn Zn As Sr As Zn Zn As Sr As Zn Zn As Sr As Zn Zn As Sr As Zn Zn As Sr As Zn", "substrate_atoms": 56, "positions_from_the_learned_potential_A": [[0.0, 16.74, 6.71], [2.09, 2.09, 6.6], [2.09, 2.09, 9.57], [4.18, 16.74, 9.61], [0.0, 0.0, 12.55], [2.09, 2.09, 12.55], [2.09, 2.09, 15.51], [0.0, 0.0, 15.51], [0.0, 0.0, 18.47], [2.09, 2.09, 18.47], [2.06, 2.08, 21.39], [0.01, 16.74, 21.46], [0.1, 0.0, 24.47], [2.0, 2.1, 24.31], [0.0, 4.19, 6.71], [2.09, 6.28, 6.6], [2.09, 6.28, 9.57], [4.18, 4.19, 9.61], [0.0, 4.19, 12.55], [2.09, 6.28, 12.55], [2.09, 6.28, 15.51], [0.0, 4.19, 15.51], [0.0, 4.19, 18.47], [2.09, 6.28, 18.47], [2.05, 6.29, 21.42], [4.14, 4.19, 21.41], [4.0, 4.17, 24.31], [1.93, 6.26, 24.4], [0.0, 8.37, 6.71], [2.09, 10.46, 6.6], [2.09, 10.47, 9.57], [4.18, 8.37, 9.61], [0.0, 8.37, 12.55], [2.09, 10.47, 12.55], [2.09, 10.47, 15.51], [0.0, 8.37, 15.51], [0.0, 8.37, 18.47], [2.09, 10.47, 18.47], [2.13, 10.46, 21.38], [4.18, 8.37, 21.46], [4.1, 8.38, 24.46], [2.19, 10.47, 24.31], [0.0, 12.56, 6.71], [2.09, 14.65, 6.6], [2.09, 14.65, 9.57], [4.18, 12.56, 9.61], [4.19, 12.56, 12.55], [2.09, 14.65, 12.55], [2.09, 14.65, 15.51], [4.19, 12.56, 15.51], [4.19, 12.56, 18.47], [2.09, 14.65, 18.47], [2.14, 14.66, 21.42], [0.05, 12.56, 21.41], [0.19, 12.55, 24.31], [2.27, 14.64, 24.4], [1.06, 3.23, 47.16], [3.16, 1.97, 47.04], [1.06, 16.37, 46.87], [1.06, 5.63, 46.73], [3.16, 4.53, 45.78], [3.16, 1.52, 44.54], [1.06, 0.25, 43.82], [3.15, 14.62, 43.6], [3.16, 3.86, 43.38], [1.07, 2.6, 42.68], [1.06, 16.55, 41.32], [3.16, 15.31, 40.57], [3.16, 4.54, 40.38], [1.07, 2.15, 40.19], [3.16, 0.91, 39.44], [3.16, 14.86, 38.09], [3.16, 5.25, 37.34], [1.07, 2.85, 37.15], [3.16, 0.47, 36.96], [1.07, 15.97, 36.2], [3.16, 4.8, 34.85], [1.06, 3.56, 34.1], [3.16, 1.17, 33.91], [1.07, 15.52, 33.72], [1.07, 5.91, 32.97], [1.06, 3.12, 31.62], [3.11, 1.86, 30.89], [0.98, 16.23, 30.66], [1.18, 5.47, 30.51], [3.31, 4.22, 29.79], [3.11, 1.29, 28.45], [0.89, 0.08, 27.57], [1.31, 6.08, 27.43], [3.42, 3.71, 27.34], [1.33, 2.44, 26.81], [3.16, 11.61, 47.16], [1.06, 10.34, 47.04], [3.15, 8.0, 46.87], [3.16, 14.01, 46.73], [1.06, 12.91, 45.78], [1.06, 9.89, 44.54], [3.16, 8.63, 43.82], [1.06, 6.25, 43.6], [1.07, 12.23, 43.38], [3.16, 10.97, 42.68], [3.16, 8.18, 41.32], [1.06, 6.93, 40.57], [1.07, 12.91, 40.38], [3.16, 10.52, 40.19], [1.07, 9.28, 39.44], [1.06, 6.49, 38.09], [1.06, 13.62, 37.34], [3.16, 11.23, 37.15], [1.07, 8.84, 36.96], [3.16, 7.6, 36.2], [1.06, 13.18, 34.85], [3.16, 11.94, 34.1], [1.07, 9.54, 33.91], [3.16, 7.15, 33.72], [3.16, 14.28, 32.97], [3.16, 11.49, 31.62], [1.1, 10.23, 30.89], [3.23, 7.86, 30.66], [3.03, 13.84, 30.51], [0.91, 12.6, 29.79], [1.09, 9.66, 28.45], [3.31, 8.46, 27.57], [2.89, 14.45, 27.43], [0.78, 12.09, 27.34], [2.87, 10.81, 26.8]], "relaxed_positions_A": [[0.0, 16.74, 6.71], [2.09, 2.09, 6.6], [2.09, 2.09, 9.57], [4.18, 16.74, 9.61], [0.0, 0.0, 12.55], [2.09, 2.09, 12.55], [2.09, 2.09, 15.51], [0.0, 0.0, 15.51], [0.0, 0.0, 18.47], [2.09, 2.09, 18.47], [2.06, 2.08, 21.39], [0.01, 16.74, 21.44], [0.1, -0.0, 24.47], [2.0, 2.09, 24.3], [0.0, 4.19, 6.71], [2.09, 6.28, 6.6], [2.09, 6.28, 9.57], [4.18, 4.19, 9.61], [0.0, 4.19, 12.55], [2.09, 6.28, 12.55], [2.09, 6.28, 15.51], [0.0, 4.19, 15.51], [0.0, 4.19, 18.47], [2.09, 6.28, 18.47], [2.05, 6.29, 21.43], [4.14, 4.19, 21.4], [4.01, 4.17, 24.32], [1.93, 6.26, 24.39], [0.0, 8.37, 6.71], [2.09, 10.46, 6.6], [2.09, 10.47, 9.57], [4.18, 8.37, 9.61], [0.0, 8.37, 12.55], [2.09, 10.47, 12.55], [2.09, 10.47, 15.51], [0.0, 8.37, 15.51], [0.0, 8.37, 18.47], [2.09, 10.47, 18.47], [2.13, 10.46, 21.39], [4.18, 8.37, 21.44], [4.1, 8.37, 24.47], [2.19, 10.47, 24.3], [0.0, 12.56, 6.71], [2.09, 14.65, 6.6], [2.09, 14.65, 9.57], [4.18, 12.56, 9.61], [4.19, 12.56, 12.55], [2.09, 14.65, 12.55], [2.09, 14.65, 15.51], [4.19, 12.56, 15.51], [4.19, 12.56, 18.47], [2.09, 14.65, 18.47], [2.14, 14.66, 21.43], [0.05, 12.56, 21.4], [0.19, 12.54, 24.32], [2.27, 14.63, 24.39], [1.06, 3.24, 47.18], [3.15, 1.97, 47.07], [1.05, 16.38, 46.9], [1.06, 5.64, 46.75], [3.15, 4.54, 45.8], [3.15, 1.52, 44.57], [1.06, 0.26, 43.84], [3.15, 14.62, 43.62], [3.15, 3.86, 43.41], [1.06, 2.6, 42.7], [1.05, 16.55, 41.35], [3.15, 15.31, 40.6], [3.15, 4.55, 40.4], [1.06, 2.16, 40.22], [3.15, 0.92, 39.46], [3.15, 14.87, 38.11], [3.15, 5.25, 37.36], [1.06, 2.86, 37.17], [3.15, 0.47, 36.98], [1.06, 15.98, 36.23], [3.15, 4.81, 34.88], [1.06, 3.57, 34.13], [3.15, 1.17, 33.93], [1.06, 15.53, 33.74], [1.06, 5.92, 32.99], [1.05, 3.12, 31.64], [3.11, 1.87, 30.9], [0.98, 16.23, 30.69], [1.18, 5.47, 30.52], [3.3, 4.24, 29.8], [3.1, 1.26, 28.47], [0.9, 0.08, 27.57], [1.31, 6.06, 27.46], [3.42, 3.71, 27.34], [1.33, 2.44, 26.82], [3.15, 11.61, 47.18], [1.06, 10.35, 47.07], [3.15, 8.01, 46.9], [3.15, 14.01, 46.75], [1.06, 12.91, 45.8], [1.06, 9.89, 44.57], [3.15, 8.63, 43.84], [1.05, 6.25, 43.62], [1.06, 12.23, 43.41], [3.15, 10.98, 42.7], [3.15, 8.18, 41.35], [1.06, 6.94, 40.6], [1.06, 12.92, 40.4], [3.15, 10.53, 40.22], [1.06, 9.29, 39.46], [1.05, 6.5, 38.11], [1.06, 13.63, 37.36], [3.15, 11.23, 37.17], [1.06, 8.84, 36.98], [3.15, 7.6, 36.23], [1.05, 13.18, 34.88], [3.15, 11.94, 34.13], [1.06, 9.55, 33.93], [3.15, 7.16, 33.74], [3.15, 14.29, 32.99], [3.15, 11.5, 31.64], [1.1, 10.25, 30.9], [3.22, 7.86, 30.69], [3.03, 13.85, 30.52], [0.9, 12.61, 29.8], [1.1, 9.63, 28.47], [3.31, 8.46, 27.57], [2.9, 14.43, 27.46], [0.79, 12.09, 27.34], [2.87, 10.81, 26.82]], "largest_force_eV_per_A": 0.039}, "run_times": ["structure search with the learned potential PET-MAD and D3 (126 atoms): 152 s on 16 vCPUs (AMD EPYC).", "r²SCAN+rVV10 potentials and edges of a bulk crystal in our DFT code, 2 runs (2 to 5 atoms): 5 to 9 s each on 16 vCPUs (AMD EPYC).", "HSE06 band edges of a bulk crystal in our DFT code, 2 runs (2 to 5 atoms): 5 to 7 s each on 16 vCPUs (AMD EPYC).", "r²SCAN+rVV10 relaxation of a slab in our DFT code, 3 runs (56 to 126 atoms): 86 to 785 s each on 16 vCPUs (Intel Xeon).", "r²SCAN+rVV10 single point of a slab in our DFT code, 3 runs (56 to 126 atoms): 48 to 272 s each on 16 vCPUs (AMD EPYC)."]}